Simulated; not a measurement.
{"formula": "RaGa2O4", "space_group": "P6_322", "property": "effective masses", "method": {"name": "r²SCAN without spin–orbit coupling or phonons, as the bare bands' conductivity masses, averaged over each edge's carriers at 300 K", "program": "The DFT code and BoltzTraP2 26.3.1"}, "notes": ["A carrier's mass is the harmonic mean over directions.", "The distance to the next band is the least at one k-point, among the states within 0.1 eV of the edge.", "Spin–orbit coupling on its heavy atoms can change the masses markedly.", "The remaining notes are on the crystal's structure and ground state.", "Nearly all the compounds of Ra from which the hull is built are copies of like elements' compounds, so a missing competing phase is likelier than usual.", "The gap in r²SCAN is typically 20 to 30% too narrow, by our tests."], "caution": "Some of these results are doubtful; see the notes after them.", "values": {"electron_mass_mₑ": 0.35, "electron_masses_by_direction_mₑ": {"in the ab plane": 0.34, "along c": 0.37}, "electron_density_of_states_mass_mₑ": 0.34, "effective_density_of_conduction_states_at_300_K_per_cm3": 5e+18, "conduction_bottom_at": "Γ", "distance_to_the_next_conduction_band_eV": 1.86, "hole_mass_mₑ": 7.9, "hole_masses_by_direction_mₑ": {"in the ab plane": 20, "along c": 3.6}, "hole_density_of_states_mass_mₑ": 12, "effective_density_of_valence_states_at_300_K_per_cm3": 1.1e+21, "valence_top_at": "Γ", "distance_to_the_next_valence_band_eV": 0.0}, "structure": {"cell": {"a": 5.368, "c": 9.244}, "sites": [["Ra", "2b", 0, 0, 0.25], ["Ga", "4f", "1/3", "2/3", 0.0517], ["O", "2c", "1/3", "2/3", 0.25], ["O", "6g", 0.66, 0, 0]], "relaxed_in": "r²SCAN", "starting_structure": "a guess, made by putting other elements into another crystal's structure, with its cell estimated from like compounds, by learned potentials and a fit to DFT's volumes"}, "ground_state": {"method": "r²SCAN", "program": "dft", "energy_above_hull_meV_per_atom": 8, "magnetic_order": "none"}, "notes_on_the_results": {"notes": ["The remaining notes are on the crystal's structure and ground state.", "The crystal lies 8 meV per atom above another structure of this formula, one built by analogy with a form of BaGa₂O₄, in space group P6_3."], "on_the_method": {"known_error": "We have no test on bands as narrow as its holes', whose masses depend strongly on the functional, and whose real carriers often hop as small polarons, while in our tests the electrons' masses of 12 semiconductors were 8% off HSE06's."}}, "run_times": {"this_property": ["r²SCAN single point with band energies, 2 runs (14 atoms, 75 k-points): 41 s (bands at 30 k-points) and 42 s (bands at 16 k-points) on 4 vCPUs (Intel Xeon).", "r²SCAN single point with band energies, 4 runs (14 atoms, 75 k-points): from 14 s (bands at 121 k-points) to 73 s (bands at 320 k-points) on 16 vCPUs, summing to 2.2 min.", "BoltzTraP2, band interpolation and Boltzmann transport (14 atoms, 10 bands, 238 irreducible k-points): 28 s on 4 vCPUs (AMD EPYC).", "Together these used 43 vCPU-minutes."]}}